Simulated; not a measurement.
{"formula": "RaCu2O4", "space_group": "I4_1/a", "property": "orbital make-up of the electronic states", "method": {"name": "r²SCAN, with Löwdin's projections of the states", "program": "our DFT code", "known_error": "In our tests on 61 crystals, our DFT code and VASP agreed within 0.05 eV on a centre and 1 point on a share nine times in ten, but another choice of orbitals often changes a share by 10 to 60% of itself, and typically moves a centre by 0.1 eV, or by 0.3 for an early metal's d and 0.7 for a metal's p."}, "notes": ["Our DFT code projects the states on free atoms' orbitals, made orthogonal by Löwdin's method, and our own script averages over energy, so counts and shares are approximate.", "A shell's centre is the mean energy of the middle 80% of its filled states, over all its element's atoms, and its marks are the means around their 10% and 90% points. Its count includes its share of the bonds, so a formally empty shell has one too.", "What a shell has below the lowest energy that is counted, as in the 2s bands of N, O and F, is left out, so its count can be short.", "Energies are from the valence-band top, and states are counted down to −12 eV. A shell may have gaps between its marks, so its centre is a mean and needn't be a level. Weight in a distant band can pull a mark far out, and the centre too.", "The shares of the highest filled and the lowest empty state are means over any states that are degenerate with them. Those within 0.3 eV can differ, since a flatter band nearby can outweigh that state.", "The rest of the states lies in shells that aren't named, such as most elements' outer s, or in no orbital, as between the atoms. Most metals' empty p shells aren't projected on, so their neighbours' counts and shares take in part of that weight.", "The empty d shell of Ra is projected on for the shares, and not for the counts.", "The d shell of Ra is wide enough to take in part of the neighbours' states, so its weight in the filled states can be too high.", "The values leave out spin–orbit coupling.", "The remaining notes are on the crystal's structure and ground state.", "Nearly all the compounds of Ra from which the hull is built are copies of like elements' compounds, so a missing competing phase is likelier than usual.", "In our tests on oxides and fluorides of Cu or Ag that is beyond divalent, the gap in r²SCAN was typically 45 to 65% narrower than HSE06's, which may itself be too wide."], "values": {"filled_shells": {"Cu 3d": {"electrons_per_atom": 9.0, "centre_eV": -3.01, "lower_mark_eV": -5.1, "upper_mark_eV": -1.1}, "O 2p": {"electrons_per_atom": 5.1, "centre_eV": -2.46, "lower_mark_eV": -5.4, "upper_mark_eV": -0.3}}, "shares_within_0.3_eV_of_the_valence_band_top_percent": {"O 2p": 75, "Cu 3d": 20, "Ra 6d": 2, "the rest": 3}, "shares_within_0.3_eV_of_the_conduction_band_bottom_percent": {"O 2p": 53, "Cu 3d": 37, "Ra 6d": 3, "the rest": 6}, "shares_of_the_highest_filled_state_percent": {"O 2p": 78, "Cu 3d": 18, "Ra 6d": 1, "the rest": 4}, "shares_of_the_lowest_empty_state_percent": {"O 2p": 52, "Cu 3d": 38, "Ra 6d": 4, "the rest": 6}}, "structure": {"origin_choice": 2, "cell": {"a": 6.422, "c": 9.45}, "sites": [["Ra", "4a", 0, 0.25, 0.125], ["Cu", "8d", 0, 0, 0.5], ["O", "16f", 0.1496, 0.013, 0.6654]], "relaxed_in": "r²SCAN", "starting_structure": "a guess, made by putting other elements into another crystal's structure, with its cell estimated from like compounds, by learned potentials and a fit to DFT's volumes"}, "ground_state": {"method": "r²SCAN", "program": "our DFT code", "energy_above_hull_meV_per_atom": 0, "magnetic_order": "none"}, "run_times": {"this_property": ["Our DFT code, r²SCAN single point with density of states, 2 runs (14 atoms, 6×6×6 k-mesh, 12×12×12 k-mesh for the density of states): 39 to 51 s each on 16 vCPUs (Intel Xeon).", "Of these, the runs added for the analysis of the shells (methods run: r²SCAN) used 10 vCPU-minutes.", "Of these, the runs added for the analysis of the band edges (methods run: r²SCAN) used 14 vCPU-minutes.", "A calculation may also rest on runs that weren't added for it."]}}